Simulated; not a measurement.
{"series": "On the fivefold site of the (01-12) face of a trifluoride of corner-sharing octahedra, a metal atom takes 2 CO", "what_changes": "the compound", "about": "These values are gathered from the members' own records, and the series may have further members that aren't given here. A pair of members is compared in the methods that have both. The methods disagree on it if two put it in opposite orders, each by more than any stated margin, and it's otherwise too close to tell if one is within that margin. Signs are counted likewise. A percentage is null where the mean size is within the margin. Agreement between methods doesn't show that they're right.", "quantities": [{"quantity": "the energy to take up the last ligand, in eV", "methods_and_checks": ["A model of a step in thermal atomic layer etching. Materials and reagents are varied systematically, so this pair needn't be a known or workable etch. Each value is the energy of its equation's right side less the left, so a large positive one is a very unfavourable step. What isn't in square brackets is a gas. Each gas is the one written molecule, though some would condense or form dimers, as those of Al and Ga do strongly. Plane-wave PAW DFT, with no zero-point terms. Learned potentials proposed the structures, r²SCAN+rVV10 converged them, and any other method is a single point on those. RPBE has no dispersion term, so can put a state that dispersion binds, as it does a large adsorbed molecule, far too high. This sort of step hasn't been checked against measurements on surfaces. With two or more ligands on the atom, one search alone can miss a far lower form. "], "members": [{"member": "AlF₃", "note": "[Al with 1 CO] + CO → [Al with 2 CO]. In r²SCAN+rVV10 the last CO's uptake costs energy. Only forms that hold it on this Al atom were counted, so that state may be a forced one, whose energy includes the cost of opening the site, or a lower form was missed. The bonds that tie the atom to the surface fall from 5 to 4. By a learned potential, the surface with 2 CO on its Al atom is metastable by about 2.5 eV.", "r²SCAN+rVV10": 1.69, "HSE06-D3(BJ)": 1.94, "rev-vdW-DF2": 1.74, "RPBE": 2.41, "ωB97M-V": 1.88}, {"member": "GaF₃", "note": "[Ga with 1 CO] + CO → [Ga with 2 CO]. In r²SCAN+rVV10 the last CO's uptake costs energy. Only forms that hold it on this Ga atom were counted, so that state may be a forced one, whose energy includes the cost of opening the site, or a lower form was missed. The bonds that tie the atom to the surface fall from 5 to 4. By a learned potential, the surface with 2 CO on its Ga atom is metastable by about 1.9 eV.", "r²SCAN+rVV10": 1.01, "HSE06-D3(BJ)": 1.29, "rev-vdW-DF2": 1.08, "ωB97M-V": 1.22}]}, {"quantity": "the energy for the atom to leave with its ligands, in eV", "methods_and_checks": ["A model of a step in thermal atomic layer etching. Materials and reagents are varied systematically, so this pair needn't be a known or workable etch. Each value is the energy of its equation's right side less the left, so a large positive one is a very unfavourable step. What isn't in square brackets is a gas. Each gas is the one written molecule, though some would condense or form dimers, as those of Al and Ga do strongly. Plane-wave PAW DFT, with no zero-point terms. Learned potentials proposed the structures, r²SCAN+rVV10 converged them, and any other method is a single point on those. RPBE has no dispersion term, so can put a state that dispersion binds, as it does a large adsorbed molecule, far too high. This sort of step hasn't been checked against measurements on surfaces. With two or more ligands on the atom, one search alone can miss a far lower form. "], "members": [{"member": "AlF₃", "note": "[Al with 2 CO] → [vacancy] + AlF₃(CO)₂. In r²SCAN+rVV10 the last CO's uptake costs energy. Only forms that hold it on this Al atom were counted, so that state may be a forced one, whose energy includes the cost of opening the site, or a lower form was missed. The bonds that tie the atom to the surface fall from 5 to 4. By a learned potential, the surface with 2 CO on its Al atom is metastable by about 2.5 eV. In r²SCAN+rVV10 the vacancy can heal by 0.7 eV.", "r²SCAN+rVV10": 3.85, "HSE06-D3(BJ)": 3.12, "rev-vdW-DF2": 2.91, "RPBE": 0.55, "ωB97M-V": 3.51}, {"member": "GaF₃", "note": "[Ga with 2 CO] → [vacancy] + GaF₃(CO)₂. In r²SCAN+rVV10 the last CO's uptake costs energy. Only forms that hold it on this Ga atom were counted, so that state may be a forced one, whose energy includes the cost of opening the site, or a lower form was missed. The bonds that tie the atom to the surface fall from 5 to 4. By a learned potential, the surface with 2 CO on its Ga atom is metastable by about 1.9 eV. In r²SCAN+rVV10 the vacancy can heal by 1.1 eV.", "r²SCAN+rVV10": 3.73, "HSE06-D3(BJ)": 2.9, "rev-vdW-DF2": 2.69, "ωB97M-V": 3.35}]}, {"quantity": "the energy of the whole removal from this site, in eV", "methods_and_checks": ["A model of a step in thermal atomic layer etching. Materials and reagents are varied systematically, so this pair needn't be a known or workable etch. Each value is the energy of its equation's right side less the left, so a large positive one is a very unfavourable step. What isn't in square brackets is a gas. Each gas is the one written molecule, though some would condense or form dimers, as those of Al and Ga do strongly. Plane-wave PAW DFT, with no zero-point terms. Learned potentials proposed the structures, r²SCAN+rVV10 converged them, and any other method is a single point on those. RPBE has no dispersion term, so can put a state that dispersion binds, as it does a large adsorbed molecule, far too high. This sort of step hasn't been checked against measurements on surfaces. With two or more ligands on the atom, one search alone can miss a far lower form. "], "members": [{"member": "AlF₃", "note": "[surface] + 2 CO → [vacancy] + AlF₃(CO)₂. In r²SCAN+rVV10 the vacancy can heal by 0.7 eV.", "r²SCAN+rVV10": 4.52, "HSE06-D3(BJ)": 4.16, "rev-vdW-DF2": 3.77, "RPBE": 2.53, "ωB97M-V": 4.49}, {"member": "GaF₃", "note": "[surface] + 2 CO → [vacancy] + GaF₃(CO)₂. In r²SCAN+rVV10 the vacancy can heal by 1.1 eV.", "r²SCAN+rVV10": 3.75, "HSE06-D3(BJ)": 3.35, "rev-vdW-DF2": 2.94, "RPBE": 1.8, "ωB97M-V": 3.71}], "agreement": {"margin": 0.03, "all methods but RPBE": {"on_each_member's_sign": {"agree": 2, "disagree": 0}, "on_each_pair's_order": {"agree": 1, "disagree": 0}}, "all methods": {"on_each_member's_sign": {"agree": 2, "disagree": 0}, "on_each_pair's_order": {"agree": 1, "disagree": 0}}, "HSE06-D3(BJ) against r²SCAN+rVV10": {"on_each_member's_sign": {"agree": 2, "disagree": 0}, "on_each_pair's_order": {"agree": 1, "disagree": 0}, "mean_difference": -0.38, "mean_absolute_difference_as_percent_of_the_mean_size": 9.2, "mean_absolute_difference_in_changes_between_members_as_percent_of_their_mean_size": 5.2}, "rev-vdW-DF2 against r²SCAN+rVV10": {"on_each_member's_sign": {"agree": 2, "disagree": 0}, "on_each_pair's_order": {"agree": 1, "disagree": 0}, "mean_difference": -0.78, "mean_absolute_difference_as_percent_of_the_mean_size": 18.9, "mean_absolute_difference_in_changes_between_members_as_percent_of_their_mean_size": 7.8}, "ωB97M-V against r²SCAN+rVV10": {"on_each_member's_sign": {"agree": 2, "disagree": 0}, "on_each_pair's_order": {"agree": 1, "disagree": 0}, "mean_difference": -0.035, "mean_absolute_difference_as_percent_of_the_mean_size": 0.8, "mean_absolute_difference_in_changes_between_members_as_percent_of_their_mean_size": 1.3}, "RPBE against r²SCAN+rVV10": {"on_each_member's_sign": {"agree": 2, "disagree": 0}, "on_each_pair's_order": {"agree": 1, "disagree": 0}, "mean_difference": -1.97, "mean_absolute_difference_as_percent_of_the_mean_size": 47.6, "mean_absolute_difference_in_changes_between_members_as_percent_of_their_mean_size": 5.2}}}, {"quantity": "the energy of the whole removal from the bulk crystal, in eV", "methods_and_checks": ["A model of a step in thermal atomic layer etching. Materials and reagents are varied systematically, so this pair needn't be a known or workable etch. Each value is the energy of its equation's right side less the left, so a large positive one is a very unfavourable step. What isn't in square brackets is a gas. Each gas is the one written molecule, though some would condense or form dimers, as those of Al and Ga do strongly. Plane-wave PAW DFT, with no zero-point terms. Learned potentials proposed the structures, r²SCAN+rVV10 converged them, and any other method is a single point on those. RPBE has no dispersion term, so can put a state that dispersion binds, as it does a large adsorbed molecule, far too high. This sort of step hasn't been checked against measurements on surfaces. With two or more ligands on the atom, one search alone can miss a far lower form. "], "members": [{"member": "AlF₃", "note": "[Al's share of the crystal] + 2 CO → AlF₃(CO)₂.", "r²SCAN+rVV10": 2.26, "HSE06-D3(BJ)": 2.07, "rev-vdW-DF2": 1.85, "RPBE": 1.1, "ωB97M-V": 2.28}, {"member": "GaF₃", "note": "[Ga's share of the crystal] + 2 CO → GaF₃(CO)₂.", "r²SCAN+rVV10": 1.92, "HSE06-D3(BJ)": 1.65, "rev-vdW-DF2": 1.43, "RPBE": 0.65, "ωB97M-V": 1.92}], "agreement": {"margin": 0.03, "all methods but RPBE": {"on_each_member's_sign": {"agree": 2, "disagree": 0}, "on_each_pair's_order": {"agree": 1, "disagree": 0}}, "all methods": {"on_each_member's_sign": {"agree": 2, "disagree": 0}, "on_each_pair's_order": {"agree": 1, "disagree": 0}}, "HSE06-D3(BJ) against r²SCAN+rVV10": {"on_each_member's_sign": {"agree": 2, "disagree": 0}, "on_each_pair's_order": {"agree": 1, "disagree": 0}, "mean_difference": -0.23, "mean_absolute_difference_as_percent_of_the_mean_size": 11.0, "mean_absolute_difference_in_changes_between_members_as_percent_of_their_mean_size": 23.5}, "rev-vdW-DF2 against r²SCAN+rVV10": {"on_each_member's_sign": {"agree": 2, "disagree": 0}, "on_each_pair's_order": {"agree": 1, "disagree": 0}, "mean_difference": -0.45, "mean_absolute_difference_as_percent_of_the_mean_size": 21.5, "mean_absolute_difference_in_changes_between_members_as_percent_of_their_mean_size": 23.5}, "ωB97M-V against r²SCAN+rVV10": {"on_each_member's_sign": {"agree": 2, "disagree": 0}, "on_each_pair's_order": {"agree": 1, "disagree": 0}, "mean_difference": 0.01, "mean_absolute_difference_as_percent_of_the_mean_size": 0.5, "mean_absolute_difference_in_changes_between_members_as_percent_of_their_mean_size": 5.9}, "RPBE against r²SCAN+rVV10": {"on_each_member's_sign": {"agree": 2, "disagree": 0}, "on_each_pair's_order": {"agree": 1, "disagree": 0}, "mean_difference": -1.21, "mean_absolute_difference_as_percent_of_the_mean_size": 58.1, "mean_absolute_difference_in_changes_between_members_as_percent_of_their_mean_size": 32.4}}}]}